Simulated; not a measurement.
{"property": "how strain changes a point defect's energies", "host": "4H-SiC", "formula": "SiC", "defect": "Mg on a site of Si", "symbol": "Mg_Si", "method": "Plane-wave PAW DFT, in a supercell of 400 sites with one k-point at Γ, Gaussian smearing of 0.01 eV and no symmetry, at 0 K and without vibrations, dispersion or spin–orbit coupling. Each charge starts from its own lowest site, structure and spin, which a search of many sites, rebonded shapes and random moves had found in r²SCAN and HSE06, without strain and with an older build. HSE06 relaxed the atoms to 0.005 eV/Å without strain, and to 0.01 at each strain of the series. DD-r²SCAN and r²SCAN each moved the atoms again, without strain. Each method has its own lattice and elastic constants, and its cutoff's middle is 390 eV in HSE06, 450 eV in DD-r²SCAN and 450 eV in r²SCAN. DD-r²SCAN is a dielectric-dependent global hybrid on r²SCAN, whose 15.1% of exact exchange is the inverse of r²SCAN's optical permittivity. G₀W₀ gives only the slope of the host's gap, on r²SCAN's orbitals and lattice and among 6×6×2 k-points. Each relaxed cell was searched for lower electronic states, with an open shell's net spin held. A strained one starts from the unstrained structure and magnetic order, so another form may come lower under strain. Dipoles come from the stress less the perfect supercell's, averaged over the defect's own symmetry. Charged formation energies have Kumagai and Oba's correction, with r²SCAN's static permittivity and its slope in the strain. Their dipoles take the band edge's own slope, in place of the program's estimated offset.", "known_error": "Against measurements, and as a share of their mean size, HSE06 missed the volumes of 12 dopants in Si, Ge, GaAs and diamond by 20% on average, the pressure shifts of 16 levels in Si, Ge, GaAs and InP by 19%, and the traceless dipoles of 6 defects in Si and diamond by 26%, with every clear sign right. Most of those levels' shifts are largely the band's own. No other host was checked, and so no oxide or nitride.", "definitions": "Strain and stress are positive in tension. The conventional cell's a lies along x and its b in the plane of x and y, and tensors are listed as xx, yy, zz, yz, xz and xy. The elastic dipole is minus the formation energy's slope in the strain, with the atoms' chemical potentials fixed. The relaxation volume is that energy's slope in the pressure, where 1 Å³ is 6.24 meV/GPa. It's the crystal's change of volume at a fixed number of sites. An atom's listed neighbours are only its nearest, and may leave out bonds that are over about a tenth longer. A charged defect's values depend on where its electrons go, and have the Fermi level tied to the valence band's top unless they name the conduction band. Where a strain splits either edge, dipoles and slopes take its mean, while the series takes the highest valence state and the lowest conduction one. Under biaxial strain the crystal is a film on the named plane with a free face, and under uniaxial stress a bar along the named direction with free sides, both by linear elasticity. Slopes are for the printed orientation under each equivalent plane or direction. The series takes at each sign the one that lowers the energy most, as if the defect could turn. Each charge is oriented and turned by itself, so the difference of two charges' printed slopes needn't be a level's. The values hold only for the printed form and its copies under the host's symmetry. Any form on an unlike site or along an unlike bond (basal instead of along c, or the reverse) wasn't strained, though it can lie close in energy and have slopes of the other sign.", "notes": ["By the search it can also take the charge +1, at which it wasn't strained."], "host_crystal": {"space_group": "P6_3mc", "a_b_c_Å": {"HSE06": [3.073, 3.073, 10.056], "DD-r²SCAN": [3.069, 3.069, 10.048], "r²SCAN": [3.078, 3.078, 10.077]}, "volume_per_atom_Å3": {"HSE06": 10.28, "DD-r²SCAN": 10.25, "r²SCAN": 10.33}, "bulk_modulus_GPa": {"HSE06": 233, "DD-r²SCAN": 235, "r²SCAN": 227}, "elastic_constants_in_HSE06_GPa": {"C11": 528, "C12": 115, "C13": 58, "C33": 577, "C44": 171, "C66": 207}, "band_gap_eV": {"HSE06": 3.15, "DD-r²SCAN": 3.51, "r²SCAN": 2.61}, "gap_under_pressure_meV_per_GPa": {"HSE06": 2.4, "DD-r²SCAN": 3.0, "r²SCAN": 2.2, "G₀W₀": 4.4}, "dipole_to_add_per_unit_charge_for_the_conduction_band_in_HSE06_eV": [-2.6, -2.6, 6.7, 0.0, 0.0, 0.0]}, "states": [{"charge": 0, "net_spin_μB": 2, "structure_in_HSE06": {"point_group_within_0.04_Å": "3m", "in_words": "One Mg has 4 C at 2.05 to 2.13 Å, and lies on a site of Si, which in the perfect crystal has 4 neighbours at a mean 1.88 Å. The largest moments, in μB, are 0.34 on C, 0.34 on C, 0.34 on C and 0.11 on Mg.", "nearest_atoms_Å": ["Mg 0.00 0.00 0.00", "C 0.00 0.00 2.05", "C -1.73 1.00 -0.72", "C 0.00 -2.00 -0.72", "C 1.73 1.00 -0.72"]}, "Bader_charges_and_volumes_in_HSE06": "Mg +1.62 e and 5.2 Å³; the perfect host's C -2.87 e and 16.3 Å³; the perfect host's Si +2.87 e and 4.3 Å³", "elastic_dipole_eV": {"HSE06": [8.9, 8.9, 14.9, 0.0, 0.0, 0.0], "DD-r²SCAN": [9.0, 9.0, 14.9, 0.0, 0.0, 0.0], "r²SCAN": [8.6, 8.6, 14.2, 0.0, 0.0, 0.0]}, "relaxation_volume_Å3": {"HSE06": 7.5, "DD-r²SCAN": 7.5, "r²SCAN": 7.4}, "slopes_of_the_formation_energy": {"meV_per_%_of_biaxial_strain": {"(0 0 1)": {"HSE06": -149, "DD-r²SCAN": -153, "r²SCAN": -146}}, "meV_per_%_of_strain_under_uniaxial_stress": {"[1 0 0], [1 1 0], [0 1 0]": {"HSE06": -59, "DD-r²SCAN": -61, "r²SCAN": -59}}}}, {"charge": -1, "net_spin_μB": 1, "structure_in_HSE06": {"point_group_within_0.04_Å": "m", "in_words": "One Mg has 4 C at 2.06 to 2.19 Å, and lies on a site of Si, which in the perfect crystal has 4 neighbours at a mean 1.88 Å. The largest moments, in μB, are 0.44 on C.", "nearest_atoms_Å": ["Mg 0.00 0.00 0.00", "C -1.71 0.93 -0.69", "C 1.71 0.93 -0.69", "C 0.00 -0.06 2.07", "C 0.00 -2.07 -0.70"]}, "Bader_charges_and_volumes_in_HSE06": "Mg +1.63 e and 5.0 Å³", "elastic_dipole_eV": {"HSE06": [12.3, 6.7, 14.8, -0.3, 0.0, 0.0], "DD-r²SCAN": [12.5, 6.8, 14.8, -0.3, 0.0, 0.0], "r²SCAN": [11.9, 5.8, 14.5, 0.0, 0.0, 0.0]}, "relaxation_volume_Å3": {"HSE06": 7.8, "DD-r²SCAN": 7.8, "r²SCAN": 7.6}, "relaxation_volume_with_the_Fermi_level_at_the_conduction_band_Å3": {"HSE06": 7.4, "DD-r²SCAN": 7.3, "r²SCAN": 7.2}, "slopes_of_the_formation_energy": {"meV_per_%_of_biaxial_strain": {"(0 0 1)": {"HSE06": -161, "DD-r²SCAN": -166, "r²SCAN": -151}}, "meV_per_%_of_strain_under_uniaxial_stress": {"[1 0 0]": {"HSE06": -98, "DD-r²SCAN": -100, "r²SCAN": -97}, "[1 1 0], [0 1 0]": {"HSE06": -47, "DD-r²SCAN": -49, "r²SCAN": -42}}}}, {"charge": -2, "net_spin_μB": 0, "structure_in_HSE06": {"point_group_within_0.1_Å": "3m", "in_words": "One Mg has 4 C at 2.08 to 2.10 Å, and lies on a site of Si, which in the perfect crystal has 4 neighbours at a mean 1.88 Å.", "nearest_atoms_Å": ["Mg 0.00 0.00 0.00", "C 1.71 0.99 -0.67", "C 0.00 -1.97 -0.67", "C -1.71 0.99 -0.67", "C 0.00 0.00 2.10"]}, "Bader_charges_and_volumes_in_HSE06": "Mg +1.64 e and 4.9 Å³", "elastic_dipole_eV": {"HSE06": [9.7, 9.7, 15.8, 0.0, 0.0, 0.0], "DD-r²SCAN": [9.8, 9.8, 15.9, 0.0, 0.0, 0.0], "r²SCAN": [9.2, 9.2, 15.4, 0.0, 0.0, 0.0]}, "relaxation_volume_Å3": {"HSE06": 8.1, "DD-r²SCAN": 8.1, "r²SCAN": 8.0}, "relaxation_volume_with_the_Fermi_level_at_the_conduction_band_Å3": {"HSE06": 7.3, "DD-r²SCAN": 7.1, "r²SCAN": 7.2}, "slopes_of_the_formation_energy": {"meV_per_%_of_biaxial_strain": {"(0 0 1)": {"HSE06": -163, "DD-r²SCAN": -167, "r²SCAN": -156}}, "meV_per_%_of_strain_under_uniaxial_stress": {"[1 0 0], [1 1 0], [0 1 0]": {"HSE06": -64, "DD-r²SCAN": -67, "r²SCAN": -62}}}}], "levels": [{"transition": "(0/-1)", "above_the_valence_band_eV": {"HSE06": 0.78, "DD-r²SCAN": 0.91, "r²SCAN": 0.53}, "growth_of_its_distance_from_the_valence_band_meV_per_GPa": {"HSE06": 1, "DD-r²SCAN": 2, "r²SCAN": 1}, "growth_of_its_distance_from_the_conduction_band_meV_per_GPa": {"HSE06": 1, "DD-r²SCAN": 1, "r²SCAN": 1}}, {"transition": "(-1/-2)", "above_the_valence_band_eV": {"HSE06": 1.21, "DD-r²SCAN": 1.37, "r²SCAN": 0.93}, "growth_of_its_distance_from_the_valence_band_meV_per_GPa": {"HSE06": 2, "DD-r²SCAN": 2, "r²SCAN": 2}, "growth_of_its_distance_from_the_conduction_band_meV_per_GPa": {"HSE06": 0, "DD-r²SCAN": 1, "r²SCAN": 0}}], "agreement_of_the_methods": "Each of the defect's volumes and slopes has 3 methods. Of the 12 that aren't close to zero, they agree on every sign, and their range is a median 3% of the largest size.", "series_in_HSE06": {"hydrostatic_pressure": {"volume_change_%": [-1.5, 0.0, 1.5], "pressure_GPa": [3.6, 0.0, -3.38], "band_gap_eV": [3.154, 3.146, 3.137], "charge_0": {"change_in_formation_energy_meV": [164, 0, -164], "mean_distance_from_Mg_to_its_4_nearest_C_Å": [2.093, 2.107, 2.121]}, "charge_-1": {"change_in_formation_energy_meV": [170, 0, -169], "mean_distance_from_Mg_to_its_4_nearest_C_Å": [2.084, 2.098, 2.111]}, "charge_-2": {"change_in_formation_energy_meV": [176, 0, -176], "mean_distance_from_Mg_to_its_4_nearest_C_Å": [2.073, 2.086, 2.099]}, "(0/-1)_above_the_valence_band_eV": [0.786, 0.781, 0.776], "(-1/-2)_above_the_valence_band_eV": [1.216, 1.21, 1.203]}, "biaxial_strain_on_(0 0 1)": {"strain_%": [-2.0, -1.0, 0.0, 1.0, 2.0], "stress_GPa": [-13.71, -6.58, 0.0, 6.06, 11.62], "volume_change_per_unit_strain": 1.8, "band_gap_eV": [2.986, 3.073, 3.146, 3.145, 3.042], "rise_of_the_valence_top_beyond_its_mean_slope_meV": [14, 3, 0, 62, 158], "charge_0": {"change_in_formation_energy_meV": [263, 141, 0, -157, -328], "mean_distance_from_Mg_to_its_4_nearest_C_Å": [2.073, 2.09, 2.107, 2.125, 2.144]}, "charge_-1": {"change_in_formation_energy_meV": [279, 150, 0, -229, -503], "mean_distance_from_Mg_to_its_4_nearest_C_Å": [2.063, 2.08, 2.098, 2.116, 2.134]}, "charge_-2": {"change_in_formation_energy_meV": [283, 152, 0, -290, -652], "mean_distance_from_Mg_to_its_4_nearest_C_Å": [2.054, 2.07, 2.086, 2.103, 2.12]}, "(0/-1)_above_the_valence_band_eV": [0.797, 0.791, 0.781, 0.709, 0.606], "(-1/-2)_above_the_valence_band_eV": [1.213, 1.212, 1.21, 1.149, 1.061]}, "uniaxial_stress_along_[1 0 0]_unless_another_is_named": {"strain_%": [-1.0, 0.0, 1.0], "stress_GPa": [-5.12, 0.0, 4.87], "volume_change_per_unit_strain": 0.71, "band_gap_eV": [3.04, 3.146, 3.068], "rise_of_the_valence_top_beyond_its_mean_slope_meV": [55, 0, 50], "charge_0": {"change_in_formation_energy_meV": [52, 0, -66], "mean_distance_from_Mg_to_its_4_nearest_C_Å": [2.1, 2.107, 2.114]}, "charge_-1": {"direction": ["[1 1 0]", null, "[1 0 0]"], "change_in_formation_energy_meV": [-18, 0, -149], "mean_distance_from_Mg_to_its_4_nearest_C_Å": [2.09, 2.098, 2.104]}, "charge_-2": {"change_in_formation_energy_meV": [-48, 0, -166], "mean_distance_from_Mg_to_its_4_nearest_C_Å": [2.08, 2.086, 2.093]}, "(0/-1)_above_the_valence_band_eV": [0.711, 0.781, 0.698], "(-1/-2)_above_the_valence_band_eV": [1.18, 1.21, 1.193]}}, "run_times": ["HSE06 relaxation and search for lower states of the perfect supercell, in the DFT code (400 atoms): 36 s on one H200.", "HSE06 relaxation and search for lower states, in the DFT code, 3 runs (400 atoms): 39 to 43 s each on one H200.", "HSE06 relaxations and searches for lower states under strain of the perfect supercell, in the DFT code, 3 runs (400 atoms): 63 to 113 s each on one H200.", "HSE06 relaxations and searches for lower states under strain, in the DFT code, 3 runs (400 atoms): 210 to 226 s each on one H200.", "HSE06 relaxations and searches for lower states under strain of the perfect supercell, in the DFT code (400 atoms): 61 s on one H100.", "DD-r²SCAN relaxation and search for lower states of the perfect supercell, in the DFT code (400 atoms): 45 s on one H100.", "DD-r²SCAN relaxation and search for lower states, in the DFT code, 3 runs (400 atoms): 43 to 58 s each on one H200.", "r²SCAN relaxation and search for lower states of the perfect supercell, in the DFT code (400 atoms): 122 s on 16 vCPUs (AMD EPYC).", "r²SCAN relaxation and search for lower states, in the DFT code, 3 runs (400 atoms): 123 to 306 s each on 16 vCPUs (AMD EPYC)."]}